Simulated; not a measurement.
{"material": "P2₁2₁2₁ GeF₂(011) on P-4m2 InGaSb₂(100) [zincblende (110)]", "family": "junctions of semiconductors and insulators", "design": {"substrate": "InGaSb2", "film": "GeF2", "fit": 1}, "method": "One abrupt interface between two stoichiometric slabs in vacuum, at 0 K, with the film strained to the substrate. Indices are on the axes of each space group's standard setting. Each crystal was relaxed beforehand in r²SCAN+rVV10 in VASP. The learned potential PET-MAD ranked its faces and endings, and with D3 chose the arrangement, and but for magnetic metals and some other magnets set the film's thinning and inner displacements and each slab's far face, which DFT holds as they are. r²SCAN+rVV10 in our DFT code (PAW, 480 eV, dipole correction) relaxed up to 6 Å on each side of the interface, and the same atoms of each slab alone, for up to three pairs of endings. The values are those of the pair with the highest work of separation less the cost of its two cuts, which is the potential's less what the bare slabs gain in DFT. Band edges are those of the unstrained bulk crystals in HSE06, plus any spin–orbit shift from r²SCAN in VASP, lined up by the atoms' potentials in each slab's middle, and followed to the interface along any field there.", "check_against_measurements": {"summary": "The valence offsets were compared with published measurements on 103 pairs, whatever face was measured, and the conduction offsets on 40, many of them derived from measured gaps. They were 0.91 and 0.93 eV off (root mean square). Half of the valence offsets were within 0.38 eV, but 19 missed by over 1 eV, and the worst by 3.9 eV. Sorted afterwards, those with a face that is said to be made neutral by a partly filled plane, or with a warning of a field, did no better than predicting no change, and those with a gap of over 6 eV were about 1.2 eV off. The work and the dipole are unchecked. About a fifth of the library was added after this comparison: most of its magnets, ordered alloys and semimetals, every crystal of over 24 atoms, and those with Pr, Nd or a noble gas.", "properties": {"valence offset": {"bar": "missed, with a mean error in a change of 0.92 eV, against a bar of 0.35 and 1.76 for predicting no change", "least_change_taken_as_resolved": "0.95 eV"}, "conduction offset": {"bar": "missed, with a mean error in a change of 0.70 eV, against a bar of 0.35 and 1.42 for predicting no change", "least_change_taken_as_resolved": "0.95 eV"}}}, "warnings": ["Under this face, InGaSb₂'s ordered cell has planes with unlike shares of In and Ga, where a random alloy's are alike. So its bare levels and the values belong to this ordering and ending, and needn't be the alloy's.", "InGaSb₂ is a small ordered cell, which stands for a crystal whose mixed atoms are usually disordered. Its gap and band edges may differ from a random one's by a few tenths of an eV.", "Nothing tests how far the two crystals would react in time, or whether this interface could be grown. Other faces, endings or oxygen contents can give very different values."], "caution": "Some of these results are doubtful; see the notes after them.", "substrate": {"formula": "InGaSb2", "space_group": "P-4m2", "lattice_lengths_A": [4.445, 4.445, 6.388], "face": "(100)", "cells_in_the_ending": 1, "outer_planes_before_relaxing": "InSb, GaSb at 2.2 Å", "on_the_relaxed_bare_face": "each element's outermost atom lies at a depth of 0.0 Å for Sb, 0.7 Å for In and 2.4 Å for Ga", "hse06_gap_eV": 0.11, "r2scan_rvv10_gap_without_spin_orbit_coupling_eV": 0.06, "spin_orbit_coupling_included": true, "bare_ionisation_energy_eV": 4.44, "bare_electron_affinity_eV": 4.33}, "film": {"formula": "GeF2", "space_group": "P2_12_12_1", "lattice_lengths_A": [4.41, 5.09, 7.952], "face": "(011)", "cells_in_the_ending": 1, "outer_planes_before_relaxing": "GeF, F at 0.4 Å, F₂ at 0.9 Å, Ge at 1.1 Å", "on_the_relaxed_bare_face": "each element's outermost atom lies at a depth of 0.0 Å for Ge and 0.1 Å for F", "note": "The lattice lengths are the unstrained crystal's, and the bare levels the strained film's.", "hse06_gap_eV": 5.14, "r2scan_rvv10_gap_without_spin_orbit_coupling_eV": 4.42, "spin_orbit_coupling_included": true, "bare_ionisation_energy_eV": 7.41, "bare_electron_affinity_eV": 2.27}, "fit": "2 cells of GeF₂(011) on 3 of InGaSb₂(100), with [100] along [010], in 85.2 Å² and 180 atoms; the film is strained by +1.5% and +0.8% in the plane and −0.6% along its normal", "values": {"valence_offset_eV": -2.88, "conduction_offset_eV": 2.14, "work_of_separation_J_per_m2": 0.24, "shortest_distance_across_A": 2.38, "interface_dipole_eV": 0.09, "alignment": "straddling (type I), with the lower conduction edge in InGaSb₂ and the higher valence edge in InGaSb₂"}, "standard_errors": {}, "definitions": {"valence_offset_eV": "The film's valence edge less the substrate's.", "conduction_offset_eV": "The film's conduction edge less the substrate's.", "work_of_separation_J_per_m2": "The energy to part the interface into two relaxed slabs, with the film still strained.", "shortest_distance_across_A": "The shortest distance between an atom of the substrate and one of the film.", "interface_dipole_eV": "How far joining raises the film's levels against the substrate's, from where a common vacuum level puts them."}, "search": ["the learned potential PET-MAD, with D3's dispersion, relaxed 32 placings of 2 pairs of endings, and has a work of separation of 0.22 J/m² for this one", "InGaSb₂ ends, before relaxing and in one cell of its face, in InSb, GaSb at 2.2 Å", "GeF₂ ends, before relaxing and in one cell of its face, in GeF, F at 0.4 Å, F₂ at 0.9 Å, Ge at 1.1 Å", "InGaSb₂'s indices are on its ordered cell's axes, and its (100) is the (110) face of its parent zincblende", "GeF₂ is chiral, and the search may have laid it in either hand"], "other_endings": ["in the same DFT with InGaSb₂ ending in GaSb, InSb at 2.2 Å, which ranks 0.04 J/m² behind: valence offset −2.61 eV, conduction offset +2.42 eV, dipole +0.21 eV and work of separation 0.19 J/m², with a bare ionisation energy of 4.59 eV for InGaSb₂ and F–Sb nearest across (its joined cell's furthest atom, of Ga, moved 0.72 Å)"], "bonding": "shortest distance across 2.38 Å (F–In, the film's atom first); contacts within 1.17 times their covalent radii and 0.7 Å of both atoms' shortest: none", "structure": {"cell_A": [[4.445, 0.0, 0.0], [0.0, 19.165, 0.0], [0.0, 0.0, 57.6]], "symbols": "Ga Sb In Sb Ga Sb In Sb Ga Sb In Sb Ga Sb In Sb Ga Sb In Sb Ga Sb In Sb Ga Sb In Sb Ga Sb In Sb Ga Sb In Sb Ga Sb In Sb Ga Sb In Sb Ga Sb In Sb Ga Sb In Sb Ga Sb In Sb Ga Sb In Sb Ge F F F F Ge Ge F F F F Ge Ge F F F F Ge Ge F F F F Ge Ge F F F F Ge Ge F F F F Ge Ge F F F F Ge Ge F F F F Ge Ge F F F F Ge Ge F F F F Ge Ge F F F F Ge Ge F F F F Ge Ge F F F F Ge Ge F F F F Ge Ge F F F F Ge Ge F F F F Ge Ge F F F F Ge Ge F F F F Ge Ge F F F F Ge Ge F F F F Ge", "substrate_atoms": 60, "positions_from_the_learned_potential_A": [[2.22, 2.76, 8.15], [4.44, 1.56, 7.29], [0.0, 0.08, 9.72], [2.22, 4.74, 9.88], [2.22, 3.19, 12.05], [0.0, 1.71, 12.05], [0.0, 0.0, 14.27], [2.22, 4.68, 14.27], [2.22, 3.19, 16.5], [0.0, 1.71, 16.5], [0.0, 0.0, 18.72], [2.22, 4.68, 18.72], [2.22, 3.19, 20.94], [0.0, 1.71, 20.94], [4.43, 0.01, 23.2], [2.22, 4.67, 23.15], [2.19, 3.21, 25.4], [4.42, 1.71, 25.44], [4.44, 18.86, 27.4], [2.19, 4.52, 27.7], [2.22, 9.15, 8.15], [4.44, 7.95, 7.29], [0.0, 6.47, 9.72], [2.22, 11.12, 9.88], [2.22, 9.58, 12.05], [0.0, 8.1, 12.05], [0.0, 6.39, 14.27], [2.22, 11.07, 14.27], [2.22, 9.58, 16.5], [0.0, 8.1, 16.5], [0.0, 6.39, 18.72], [2.22, 11.07, 18.72], [2.22, 9.58, 20.94], [0.0, 8.1, 20.94], [4.44, 6.39, 23.17], [2.22, 11.08, 23.15], [2.24, 9.71, 25.45], [0.02, 8.21, 25.33], [4.41, 6.02, 27.02], [2.23, 10.84, 27.84], [2.22, 15.53, 8.15], [4.44, 14.34, 7.29], [0.0, 12.86, 9.72], [2.22, 17.51, 9.88], [2.22, 15.97, 12.05], [0.0, 14.48, 12.05], [0.0, 12.78, 14.27], [2.22, 17.46, 14.27], [2.22, 15.97, 16.5], [0.0, 14.48, 16.5], [0.0, 12.78, 18.72], [2.22, 17.46, 18.72], [2.22, 15.97, 20.94], [0.0, 14.48, 20.94], [4.44, 12.8, 23.18], [2.21, 17.46, 23.15], [2.21, 16.05, 25.44], [4.43, 14.53, 25.38], [0.01, 12.34, 27.12], [2.22, 17.25, 27.76], [1.84, 5.81, 50.31], [0.88, 4.27, 50.24], [2.46, 8.86, 50.12], [0.79, 1.38, 49.72], [0.53, 6.69, 49.36], [3.79, 2.52, 49.4], [1.59, 9.3, 48.65], [2.65, 5.36, 48.52], [3.0, 1.04, 48.24], [0.15, 3.11, 47.81], [3.18, 7.77, 47.55], [3.94, 6.15, 47.29], [1.63, 2.91, 46.19], [0.78, 1.26, 45.91], [2.4, 5.88, 45.8], [0.85, 8.23, 45.4], [0.38, 3.72, 45.1], [3.88, 9.37, 45.11], [1.64, 6.33, 44.11], [2.6, 2.41, 44.11], [3.03, 7.49, 43.81], [0.19, 0.26, 43.44], [3.04, 4.9, 43.36], [3.87, 3.24, 43.04], [1.67, 9.71, 41.91], [0.8, 8.06, 41.62], [2.39, 3.06, 41.52], [0.85, 5.45, 41.14], [0.38, 0.93, 40.84], [3.88, 6.59, 40.85], [1.64, 3.55, 39.85], [2.6, 9.21, 39.85], [3.03, 4.71, 39.55], [0.19, 7.05, 39.18], [3.04, 2.12, 39.1], [3.87, 0.45, 38.78], [1.67, 6.93, 37.65], [0.8, 5.27, 37.36], [2.39, 0.28, 37.26], [0.85, 2.66, 36.88], [0.38, 7.73, 36.58], [3.88, 3.8, 36.59], [1.64, 0.76, 35.59], [2.6, 6.43, 35.59], [3.0, 1.94, 35.29], [0.13, 4.28, 34.93], [3.01, 8.88, 34.8], [3.9, 7.24, 34.56], [1.7, 4.03, 33.41], [0.92, 2.46, 33.0], [2.54, 7.07, 32.71], [0.93, 9.09, 32.26], [0.35, 4.94, 32.3], [3.93, 0.72, 31.28], [1.8, 7.61, 31.1], [2.54, 3.87, 31.34], [3.19, 8.86, 30.82], [0.08, 0.71, 29.5], [3.62, 6.05, 30.25], [4.13, 4.32, 30.5], [1.84, 15.4, 50.31], [0.88, 13.85, 50.24], [2.46, 18.44, 50.12], [0.79, 10.96, 49.72], [0.53, 16.27, 49.36], [3.79, 12.11, 49.4], [1.59, 18.89, 48.65], [2.65, 14.94, 48.52], [3.0, 10.62, 48.24], [0.15, 12.69, 47.81], [3.18, 17.36, 47.55], [3.94, 15.74, 47.29], [1.63, 12.49, 46.19], [0.78, 10.85, 45.91], [2.4, 15.46, 45.8], [0.85, 17.81, 45.4], [0.38, 13.3, 45.1], [3.88, 18.95, 45.11], [1.64, 15.92, 44.11], [2.6, 12.0, 44.11], [3.03, 17.08, 43.81], [0.19, 9.84, 43.44], [3.04, 14.48, 43.36], [3.87, 12.82, 43.04], [1.67, 0.13, 41.91], [0.8, 17.64, 41.62], [2.39, 12.65, 41.52], [0.85, 15.03, 41.14], [0.38, 10.51, 40.84], [3.88, 16.17, 40.85], [1.64, 13.13, 39.85], [2.6, 18.79, 39.85], [3.03, 14.29, 39.55], [0.19, 16.64, 39.18], [3.04, 11.7, 39.1], [3.87, 10.03, 38.78], [1.67, 16.51, 37.65], [0.8, 14.85, 37.36], [2.39, 9.86, 37.26], [0.85, 12.24, 36.88], [0.38, 17.31, 36.58], [3.88, 13.38, 36.59], [1.64, 10.35, 35.59], [2.6, 16.01, 35.59], [3.01, 11.55, 35.33], [0.23, 13.83, 34.87], [2.99, 18.47, 34.74], [3.84, 16.84, 34.49], [1.71, 13.52, 33.49], [1.05, 11.86, 33.3], [2.36, 16.55, 32.9], [0.96, 18.98, 31.87], [0.41, 14.13, 32.12], [3.9, 10.35, 32.07], [1.75, 16.84, 31.13], [2.7, 12.86, 31.22], [3.24, 18.01, 30.9], [0.29, 11.1, 30.66], [3.09, 15.34, 30.62], [4.04, 13.7, 30.38]], "relaxed_positions_A": [[2.22, 2.76, 8.15], [4.44, 1.56, 7.29], [0.0, 0.08, 9.72], [2.22, 4.74, 9.88], [2.22, 3.19, 12.05], [0.0, 1.71, 12.05], [0.0, 0.0, 14.27], [2.22, 4.68, 14.27], [2.22, 3.19, 16.5], [0.0, 1.71, 16.5], [0.0, 0.0, 18.72], [2.22, 4.68, 18.72], [2.22, 3.19, 20.94], [0.0, 1.71, 20.94], [4.44, 0.01, 23.19], [2.22, 4.68, 23.15], [2.21, 3.21, 25.38], [4.43, 1.72, 25.44], [4.43, 18.9, 27.43], [2.21, 4.51, 27.69], [2.22, 9.15, 8.15], [4.44, 7.95, 7.29], [0.0, 6.47, 9.72], [2.22, 11.12, 9.88], [2.22, 9.58, 12.05], [0.0, 8.1, 12.05], [0.0, 6.39, 14.27], [2.22, 11.07, 14.27], [2.22, 9.58, 16.5], [0.0, 8.1, 16.5], [0.0, 6.39, 18.72], [2.22, 11.07, 18.72], [2.22, 9.58, 20.94], [0.0, 8.1, 20.94], [4.45, 6.4, 23.18], [2.23, 11.1, 23.15], [2.25, 9.73, 25.44], [0.03, 8.22, 25.35], [4.43, 6.06, 27.07], [2.24, 10.82, 27.86], [2.22, 15.53, 8.15], [4.44, 14.34, 7.29], [0.0, 12.86, 9.72], [2.22, 17.51, 9.88], [2.22, 15.97, 12.05], [0.0, 14.48, 12.05], [0.0, 12.78, 14.27], [2.22, 17.46, 14.27], [2.22, 15.97, 16.5], [0.0, 14.48, 16.5], [0.0, 12.78, 18.72], [2.22, 17.46, 18.72], [2.22, 15.97, 20.94], [0.0, 14.48, 20.94], [4.45, 12.81, 23.19], [2.21, 17.46, 23.16], [2.2, 16.04, 25.43], [4.43, 14.53, 25.44], [0.02, 12.37, 27.21], [2.2, 17.27, 27.77], [1.85, 5.74, 50.12], [0.88, 4.19, 50.05], [2.47, 8.78, 49.93], [0.8, 1.3, 49.53], [0.54, 6.61, 49.17], [3.8, 2.45, 49.21], [1.59, 9.23, 48.46], [2.66, 5.28, 48.34], [3.01, 0.96, 48.05], [0.15, 3.03, 47.62], [3.19, 7.7, 47.36], [3.95, 6.08, 47.1], [1.63, 2.83, 46.0], [0.79, 1.19, 45.72], [2.41, 5.8, 45.61], [0.86, 8.15, 45.22], [0.39, 3.64, 44.91], [3.89, 9.3, 44.92], [1.65, 6.26, 43.93], [2.61, 2.34, 43.92], [3.04, 7.42, 43.62], [0.2, 0.18, 43.25], [3.05, 4.83, 43.17], [3.88, 3.16, 42.85], [1.68, 9.63, 41.72], [0.81, 7.98, 41.43], [2.4, 2.99, 41.33], [0.86, 5.37, 40.96], [0.39, 0.85, 40.65], [3.89, 6.51, 40.66], [1.65, 3.47, 39.67], [2.61, 9.13, 39.66], [3.04, 4.63, 39.36], [0.2, 6.98, 38.99], [3.05, 2.04, 38.91], [3.88, 0.38, 38.59], [1.68, 6.85, 37.46], [0.81, 5.2, 37.17], [2.4, 0.2, 37.07], [0.86, 2.58, 36.7], [0.39, 7.65, 36.39], [3.89, 3.72, 36.4], [1.65, 0.69, 35.41], [2.61, 6.35, 35.4], [3.0, 1.88, 35.13], [0.14, 4.21, 34.75], [3.05, 8.83, 34.7], [3.9, 7.17, 34.37], [1.73, 3.96, 33.25], [0.96, 2.38, 32.82], [2.48, 7.02, 32.65], [1.01, 9.11, 32.2], [0.35, 4.86, 32.22], [3.98, 0.68, 31.34], [1.83, 7.61, 31.01], [2.53, 3.82, 31.26], [3.28, 8.79, 30.79], [0.16, 0.74, 29.58], [3.58, 6.08, 30.26], [4.1, 4.32, 30.38], [1.85, 15.32, 50.12], [0.88, 13.77, 50.05], [2.47, 18.36, 49.93], [0.8, 10.88, 49.53], [0.54, 16.2, 49.17], [3.8, 12.03, 49.21], [1.59, 18.81, 48.46], [2.66, 14.86, 48.34], [3.01, 10.54, 48.05], [0.15, 12.61, 47.62], [3.19, 17.28, 47.36], [3.95, 15.66, 47.1], [1.63, 12.42, 46.0], [0.79, 10.77, 45.72], [2.41, 15.39, 45.61], [0.86, 17.74, 45.22], [0.39, 13.22, 44.91], [3.89, 18.88, 44.92], [1.65, 15.84, 43.93], [2.61, 11.92, 43.92], [3.04, 17.0, 43.62], [0.2, 9.76, 43.25], [3.05, 14.41, 43.17], [3.88, 12.74, 42.85], [1.68, 0.05, 41.72], [0.81, 17.56, 41.43], [2.4, 12.57, 41.33], [0.86, 14.95, 40.96], [0.39, 10.44, 40.65], [3.89, 16.09, 40.66], [1.65, 13.05, 39.67], [2.61, 18.72, 39.66], [3.04, 14.21, 39.36], [0.2, 16.56, 38.99], [3.05, 11.62, 38.91], [3.88, 9.96, 38.59], [1.68, 16.43, 37.46], [0.81, 14.78, 37.17], [2.4, 9.78, 37.07], [0.86, 12.17, 36.7], [0.39, 17.23, 36.39], [3.89, 13.31, 36.4], [1.65, 10.27, 35.41], [2.61, 15.93, 35.4], [3.04, 11.47, 35.18], [0.23, 13.77, 34.7], [3.01, 18.42, 34.58], [3.82, 16.77, 34.28], [1.74, 13.46, 33.34], [1.1, 11.78, 33.17], [2.33, 16.48, 32.81], [0.99, 18.89, 31.94], [0.4, 14.04, 32.02], [3.95, 10.32, 32.05], [1.73, 16.85, 31.01], [2.64, 12.84, 31.15], [3.24, 17.98, 30.88], [0.24, 11.1, 30.6], [3.1, 15.28, 30.55], [4.0, 13.66, 30.28]], "largest_force_eV_per_A": 0.197}, "notes_on_the_results": {"warnings": ["r²SCAN inverts InGaSb₂'s bands, at least with spin–orbit coupling, so its shifts are those of its p and s levels at Γ, which were told apart once beforehand. Its edges are less sure for that."]}, "run_times": ["structure search with the learned potential PET-MAD and D3 (180 atoms): 439 s on 16 vCPUs (Intel Xeon).", "r²SCAN+rVV10 potentials and edges of a bulk crystal in our DFT code, 2 runs (4 to 12 atoms): 4 to 6 s each on 16 vCPUs (AMD EPYC).", "HSE06 band edges of a bulk crystal in our DFT code, 2 runs (4 to 12 atoms): 6 to 11 s each on 16 vCPUs (AMD EPYC).", "r²SCAN+rVV10 relaxation of a slab in our DFT code, 5 runs (60 to 180 atoms): 91 to 1,615 s each on 16 vCPUs (AMD EPYC, Intel Xeon).", "r²SCAN+rVV10 single point of a slab in our DFT code, 2 runs (180 atoms): 261 to 264 s each on 60 vCPUs (Intel Xeon).", "r²SCAN+rVV10 single point of a slab in our DFT code, 3 runs (60 to 120 atoms): 73 to 173 s each on 16 vCPUs (AMD EPYC, Intel Xeon)."]}